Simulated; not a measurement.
{"series": "Ordered monolayers: R–NH₂ → RNH₂*; bare RuAl(110); 3.19 molecules per nm²", "what_changes": "the tail", "about": "These values are gathered from the members' own records, and the series may have further members that aren't given here. A pair of members is compared in the methods that have both. The methods disagree on it if two put it in opposite orders, each by more than any stated margin, and it's otherwise too close to tell if one is within that margin. Signs are counted likewise. A percentage is null where the mean size is within the margin. Agreement between methods doesn't show that they're right.", "quantities": [{"quantity": "the energy of the equation, per molecule, in eV", "methods_and_checks": ["Plane-wave PAW DFT in VASP 6.6.1, at 0 K with no vibrations. rev-vdW-DF2 relaxed the structures, and r²SCAN+rVV10, optB88-vdW and BEEF-vdW are single points on those. These calculations missed our marks against measured monolayers, as their changes of work function are off by 69 to 87%, mostly too negative, and their energies are unchecked. A second, harder search of 55 random layers found a packing over 0.1 eV lower for 3 of them, by up to 0.3 eV (16%). It moved their changes of work function, which depend strongly on the packing, by about 0.14 eV (12%) on average, and by up to 1.6 eV."], "members": [{"member": "R = butyl", "rev-vdW-DF2": -1.38, "r²SCAN+rVV10": -1.47, "optB88-vdW": -1.46, "BEEF-vdW": -0.97}, {"member": "R = phenyl", "note": "A ring has leant over, and binds the metal through its own carbons, so its values are unlike an upright layer's, which in BEEF-vdW is often the lower.", "rev-vdW-DF2": -1.52, "r²SCAN+rVV10": -1.68, "optB88-vdW": -1.44, "BEEF-vdW": -0.7}, {"member": "R = octyl", "rev-vdW-DF2": -1.71, "r²SCAN+rVV10": -1.81, "optB88-vdW": -1.94, "BEEF-vdW": -1.2}, {"member": "R = 1H,1H,2H,2H-perfluorodecyl", "rev-vdW-DF2": -1.79, "r²SCAN+rVV10": -2.07, "optB88-vdW": -2.25, "BEEF-vdW": -1.52}, {"member": "R = dodecyl", "rev-vdW-DF2": -2.05, "r²SCAN+rVV10": -2.15, "optB88-vdW": -2.41, "BEEF-vdW": -1.47}, {"member": "R = octadecyl", "rev-vdW-DF2": -2.62, "r²SCAN+rVV10": -2.76, "optB88-vdW": -3.2, "BEEF-vdW": -1.84}], "agreement": {"margin": 0.1, "all methods": {"on_each_member's_sign": {"agree": 6, "disagree": 0}, "on_each_pair's_order": {"agree": 12, "disagree": 1, "too_close_to_tell": 2}}, "r²SCAN+rVV10 against rev-vdW-DF2": {"on_each_member's_sign": {"agree": 6, "disagree": 0}, "on_each_pair's_order": {"agree": 13, "disagree": 0, "too_close_to_tell": 2}, "mean_difference": -0.145, "mean_absolute_difference_as_percent_of_the_mean_size": 7.9, "mean_absolute_difference_in_changes_between_members_as_percent_of_their_mean_size": 14.9}, "optB88-vdW against rev-vdW-DF2": {"on_each_member's_sign": {"agree": 6, "disagree": 0}, "on_each_pair's_order": {"agree": 13, "disagree": 0, "too_close_to_tell": 2}, "mean_difference": -0.272, "mean_absolute_difference_as_percent_of_the_mean_size": 16.2, "mean_absolute_difference_in_changes_between_members_as_percent_of_their_mean_size": 58.1}, "BEEF-vdW against rev-vdW-DF2": {"on_each_member's_sign": {"agree": 6, "disagree": 0}, "on_each_pair's_order": {"agree": 12, "disagree": 1, "too_close_to_tell": 2}, "mean_difference": 0.562, "mean_absolute_difference_as_percent_of_the_mean_size": 30.4, "mean_absolute_difference_in_changes_between_members_as_percent_of_their_mean_size": 49.9}}}, {"quantity": "the change of work function, in eV", "methods_and_checks": ["Plane-wave PAW DFT in VASP 6.6.1, at 0 K with no vibrations. rev-vdW-DF2 relaxed the structures, and r²SCAN+rVV10, optB88-vdW and BEEF-vdW are single points on those. These calculations missed our marks against measured monolayers, as their changes of work function are off by 69 to 87%, mostly too negative, and their energies are unchecked. A second, harder search of 55 random layers found a packing over 0.1 eV lower for 3 of them, by up to 0.3 eV (16%). It moved their changes of work function, which depend strongly on the packing, by about 0.14 eV (12%) on average, and by up to 1.6 eV."], "members": [{"member": "R = butyl", "rev-vdW-DF2": -2.3, "r²SCAN+rVV10": -2.39, "optB88-vdW": -2.3, "BEEF-vdW": -2.23}, {"member": "R = phenyl", "note": "A ring has leant over, and binds the metal through its own carbons, so its values are unlike an upright layer's, which in BEEF-vdW is often the lower.", "rev-vdW-DF2": -1.94, "r²SCAN+rVV10": -2.01, "optB88-vdW": -1.92, "BEEF-vdW": -1.84}, {"member": "R = octyl", "rev-vdW-DF2": -2.31, "r²SCAN+rVV10": -2.38, "optB88-vdW": -2.3, "BEEF-vdW": -2.26}, {"member": "R = 1H,1H,2H,2H-perfluorodecyl", "rev-vdW-DF2": -1.08, "r²SCAN+rVV10": -1.14, "optB88-vdW": -1.07, "BEEF-vdW": -1.0}, {"member": "R = dodecyl", "rev-vdW-DF2": -2.32, "r²SCAN+rVV10": -2.38, "optB88-vdW": -2.31, "BEEF-vdW": -2.27}, {"member": "R = octadecyl", "rev-vdW-DF2": -2.32, "r²SCAN+rVV10": -2.38, "optB88-vdW": -2.31, "BEEF-vdW": -2.27}], "agreement": {"margin": 0.3, "all methods": {"on_each_member's_sign": {"agree": 6, "disagree": 0}, "on_each_pair's_order": {"agree": 9, "disagree": 0, "too_close_to_tell": 6}}, "r²SCAN+rVV10 against rev-vdW-DF2": {"on_each_member's_sign": {"agree": 6, "disagree": 0}, "on_each_pair's_order": {"agree": 9, "disagree": 0, "too_close_to_tell": 6}, "mean_difference": -0.0683, "mean_absolute_difference_as_percent_of_the_mean_size": 3.3, "mean_absolute_difference_in_changes_between_members_as_percent_of_their_mean_size": 2.6}, "optB88-vdW against rev-vdW-DF2": {"on_each_member's_sign": {"agree": 6, "disagree": 0}, "on_each_pair's_order": {"agree": 9, "disagree": 0, "too_close_to_tell": 6}, "mean_difference": 0.01, "mean_absolute_difference_as_percent_of_the_mean_size": 0.5, "mean_absolute_difference_in_changes_between_members_as_percent_of_their_mean_size": 1.4}, "BEEF-vdW against rev-vdW-DF2": {"on_each_member's_sign": {"agree": 6, "disagree": 0}, "on_each_pair's_order": {"agree": 9, "disagree": 0, "too_close_to_tell": 6}, "mean_difference": 0.0667, "mean_absolute_difference_as_percent_of_the_mean_size": 3.3, "mean_absolute_difference_in_changes_between_members_as_percent_of_their_mean_size": 4.9}}}]}